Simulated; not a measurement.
{"title": "Diffusion of Sb through ZrSi₂, as an interstitial", "series": ["Guests in ZrSi₂, between the sites", "Sb in silicides, between the sites"], "method": "Plane-wave PAW DFT in our DFT code, in a neutral periodic cell of the ideal crystal, of fixed size, at 0 K, with no zero-point energy or spin–orbit coupling. The learned potential PET-MAD-S 1.6 proposed starting structures, and gives none of the values. r²SCAN relaxed them with quicker settings: a 2×2×2 k-mesh, a smearing of 0.2 eV, coarser grids, larger cores for a host's late metals, and plane waves that fade out around 390 eV. r²SCAN's energies are single points at those structures, on a 5×5×5 mesh (interpolated from a coarser one) with that cutoff at 390 eV and a search for lower electronic and magnetic states, and are extrapolated from a smearing of 0.1 eV to none. PBEsol, RPBE and optB86b-vdW gave single points on the coarse mesh, with spin only where r²SCAN has moments and with those structures stretched to each one's own lattice, and take r²SCAN's correction for the mesh.", "search": "The potential found 19 forms and tried 104 paths between them. r²SCAN then made 16 relaxations, screened the saddles that could matter by single points, and made 6 climbing-image elastic bands, from bent starts. No saddle's vibrations were calculated. The search lets the guest push out a host atom that stays near, but adds no other defect to the ideal crystal. This is diffusion through the perfect lattice, while in a real film grain boundaries are often much faster.", "definitions": "The migration barrier is the highest saddle of the lowest path found on which the guest can travel without end, over the defect's lowest form. The highest saddle over the guest's own element is the solution energy plus the barrier. The guest comes from rhombohedral Sb. A relaxation volume is by how much the defect would swell the crystal at a fixed shape (which the bulk modulus also assumes), and directions are on the conventional cell's three axes.", "known_errors": "Interstitials' barriers in compounds haven't been checked against measurements. In tests, a final mesh 1.6 times as dense moved 9 barriers by 0.01 eV on average (0.4% of their size, and 0.03 eV at most), and 21 vacancies' formation energies by 0.03 eV on average (1.4% of their size, and 0.13 eV at most). Cells of twice the size moved 14 barriers by 0.09 eV on average (3.0% of their size, and 0.39 eV at most), and 12 vacancies' formation energies by 0.07 eV on average (2.3% of their size, and 0.29 eV at most). VASP in our DFT code's place moved 7 barriers by 0.01 eV on average (0.3% of their size, and 0.02 eV at most), and 4 vacancies' formation energies by 0.01 eV on average (0.3% of their size, and 0.02 eV at most). The search can miss a lower path or form. Of 53 routes that a test searched again, twice as hard and with other potentials, 4 ended with a saddle or a resting form over 0.1 eV lower, and 2 with one that much higher, by up to 23% of the barrier. ", "host": {"name": "ZrSi₂", "structure": "ZrSi₂ type (C49)", "space_group": "Cmcm (63)", "r²SCAN lattice constants, Å": [3.688, 14.868, 3.666], "r²SCAN bulk modulus, GPa": 133, "supercell": "120 sites, at least 13.93 Å from their images", "formation energy, eV per atom": {"r²SCAN": -0.66, "PBEsol": -0.76, "RPBE": -0.63, "optB86b-vdW": -0.67}, "r²SCAN mean Bader charges, e": {"Zr": 1.44, "Si": -0.72}, "r²SCAN chemical potentials, in eV from the pure elements'": {"Zr-rich (where Si vacancies cost nothing)": {"Zr": -0.4, "Si": -0.79}, "Si-rich": {"Zr": -1.99, "Si": 0.0}}}, "values": {"migration barrier, eV": {"r²SCAN": 2.26, "PBEsol": 2.14, "RPBE": 2.04, "optB86b-vdW": 2.19}, "solution energy, eV": {"r²SCAN": 4.13, "PBEsol": 4.04, "RPBE": 4.08, "optB86b-vdW": 4.16}, "highest saddle over the guest's own element, eV": {"r²SCAN": 6.38, "PBEsol": 6.18, "RPBE": 6.12, "optB86b-vdW": 6.35}, "directions": "That barrier is for travel within the (0 1 0) plane or any equivalent.", "migration barrier in all three dimensions (an upper bound), eV": {"r²SCAN": 3.62, "PBEsol": 3.4, "RPBE": 3.26, "optB86b-vdW": 3.38}, "agreement": "r²SCAN, PBEsol, RPBE and optB86b-vdW put the migration barrier from 2.04 to 2.26 eV, a spread of 10% of r²SCAN's value."}, "rates": {"about": "Each is log₁₀ of a rate in s⁻¹, as ν exp(−E/kT) with that functional's energy. ν is 3 THz, the frequency in a sine-shaped well of the limiting hop's r²SCAN height, length and mass. That leaves out the entropy and the number of equivalent hops, which can add two or more decades, and an error of 0.1 eV is 0.75 decades at 400 °C.", "one interstitial's passages over the highest saddle": {"100 °C": {"r²SCAN": -18.0, "PBEsol": -16.4, "RPBE": -15.1, "optB86b-vdW": -17.1}, "400 °C": {"r²SCAN": -4.4, "PBEsol": -3.5, "RPBE": -2.8, "optB86b-vdW": -3.9}, "800 °C": {"r²SCAN": 1.9, "PBEsol": 2.4, "RPBE": 2.9, "optB86b-vdW": 2.2}}}, "the lowest form, in r²SCAN": {"form": "The guest is on a site of Si, 0.02 Å from its centre. An atom of Si (4.2 Å from the guest) lies off the sites, 2.3 Å from an atom of Si.", "guest's nearest atoms' distances, Å": {"Si": [2.69, 2.74, 2.75, 2.76, 3.47, 3.48, 3.49], "Zr": [2.87, 2.87, 2.89, 2.91]}, "guest's Bader charge, e": -0.56, "guest's Bader volume, Å³": 22.8, "guest's moment, μB": 0.0, "relaxation volume, Å³": 25.7, "atoms around the guest (x y z from it, Å)": "Si 2.12 0.11 -1.65; Si -1.94 -0.03 1.93; Si -1.99 0.00 -1.90; Si 1.95 -0.02 1.95; Zr -1.89 2.16 -0.01; Zr 0.02 -2.18 1.87; Zr 0.03 -2.17 -1.91; Zr 1.90 2.19 0.04; Si 0.02 2.94 -1.84; Si 0.00 2.96 1.83; Si -1.82 -2.97 -0.01"}, "the highest saddle, in r²SCAN": {"on a hop in which": "the guest moves 2.22 Å, an atom of Si moves 2.12 Å and an atom of Si moves 2.12 Å", "guest's nearest atoms' distances, Å": {"Zr": [2.71, 2.71], "Si": [2.83, 2.83, 2.97, 2.98, 3.09, 3.1, 3.23, 3.24]}, "guest's Bader charge, e": -0.31, "guest's Bader volume, Å³": 23.6, "guest's moment, μB": 0.0, "relaxation volume, Å³": 27.8, "atoms around the guest (x y z from it, Å)": "Zr 1.04 2.30 -0.97; Zr -1.02 -2.31 0.96; Si -2.55 -0.82 -0.90; Si 2.56 0.81 0.89; Si -0.94 0.00 2.82; Si 0.95 -0.01 -2.82; Si -2.84 0.04 1.22; Si 2.85 -0.05 -1.22; Si -0.91 2.96 0.91; Si 0.92 -2.97 -0.91"}, "path": {"about": "Energies here are r²SCAN's with the quicker settings, over form A, which is the lowest with the final ones. These hops can be repeated without end, and each round advances the guest by 1.83 Å along [0 0 1] on average.", "forms": {"A": {"energy, eV": 0.0, "form": "The guest is on a site of Si, 0.02 Å from its centre. An atom of Si (4.2 Å from the guest) lies off the sites, 2.3 Å from an atom of Si."}, "B": {"energy, eV": 0.68, "form": "The guest is on a site of Si, 0.3 Å from its centre. An atom of Si (2.6 Å from the guest) lies off the sites, 2.23 Å from an atom of Si."}}, "hops": [{"from": "B", "to": "B", "in which": "the guest moves 2.22 Å, an atom of Si moves 2.12 Å and an atom of Si moves 2.12 Å", "top, eV": 2.23}]}, "run_times": ["r²SCAN relaxation of the perfect supercell, in our DFT code (120 atoms): 83 s on 16 vCPUs (AMD EPYC).", "r²SCAN single points at the full cutoff, on the fine mesh with a search for lower electronic states, and on the coarse mesh, in our DFT code, 6 runs (120 to 121 atoms): 25 to 34 s each on one H100.", "single points in PBEsol, RPBE, optB86b-vdW, in our DFT code, 2 runs (120 to 121 atoms): 9 to 23 s each on one H100.", "relaxations of a reference crystal or molecule in each functional, in our DFT code, 8 runs (2 to 8 atoms): 5 to 56 s each on 8 vCPUs (AMD EPYC).", "a search for forms and paths with the learned potential PET-MAD-S 1.6, which only proposes structures (121 atoms): 1,359 s on 8 vCPUs (Intel Xeon).", "a stretch of the search for the lowest path, which is many r²SCAN relaxations and elastic bands, in our DFT code (121 atoms): 151 s on one H100."]}